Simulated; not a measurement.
{"formula": "EuGdAl3O7", "space_group": "P2_1", "property": "orbital make-up of the electronic states", "method": {"name": "r²SCAN, with Löwdin's projections of the states", "program": "our DFT code", "known_error": "In our tests on 61 crystals, our DFT code and VASP agreed within 0.05 eV on a centre and 1 point on a share nine times in ten, but another choice of orbitals often changes a share by 10 to 60% of itself, and typically moves a centre by 0.1 eV, or by 0.3 for an early metal's d and 0.7 for a metal's p."}, "notes": ["Our DFT code projects the states on free atoms' orbitals, made orthogonal by Löwdin's method, and our own script averages over energy, so counts and shares are approximate.", "A shell's centre is the mean energy of the middle 80% of its filled states, over all its element's atoms, and its marks are the means around their 10% and 90% points. Its count includes its share of the bonds, so a formally empty shell has one too.", "What a shell has below the lowest energy that is counted, as in the 2s bands of N, O and F, is left out, so its count can be short.", "r²SCAN puts Gd's filled 4f states about 3 eV too high, and its empty ones too low.", "Energies are from the valence-band top, and states are counted down to −12 eV. A shell may have gaps between its marks, so its centre is a mean and needn't be a level. Weight in a distant band can pull a mark far out, and the centre too.", "The shares of the highest filled and the lowest empty state are means over any states that are degenerate with them. Those within 0.3 eV can differ, since a flatter band nearby can outweigh that state.", "The rest of the states lies in shells that aren't named, such as most elements' outer s, or in no orbital, as between the atoms. At the lowest empty state it is so large that the named shells are a poor description. Most metals' empty p shells aren't projected on, so their neighbours' counts and shares take in part of that weight.", "The d shells of Eu and Gd are wide enough to take in part of the neighbours' states, so their weight in the filled states can be too high.", "These states are calculated without spin–orbit coupling, which would split Eu 4f and Gd 4f.", "The remaining notes are on the crystal's structure and ground state.", "r²SCAN can make the volume of a compound of divalent Eu 5% too small.", "r²SCAN puts europium's filled 4f states too high, so the real gap may be much wider than r²SCAN's.", "r²SCAN can choose the wrong magnetic order, or give one to a crystal that really has none."], "structure": {"cell": {"a": 5.129, "b": 7.788, "c": 7.82, "beta": 90.61}, "sites": [["Eu", "2a", 0.0094, 0, 0.0863], ["Gd", "2a", 0.0105, 0.3274, 0.4063], ["Al", "2a", 0.4591, 0.522, 0.5971], ["Al", "2a", 0.4628, 0.8087, 0.8833], ["Al", "2a", 0.4966, 0.1648, 0.7461], ["O", "2a", 0.2011, 0.3051, 0.1345], ["O", "2a", 0.203, 0.0227, 0.41], ["O", "2a", 0.2884, 0.5797, 0.4071], ["O", "2a", 0.2978, 0.9978, 0.8194], ["O", "2a", 0.3087, 0.3239, 0.6421], ["O", "2a", 0.3176, 0.6651, 0.7395], ["O", "2a", 0.3325, 0.757, 0.0829]], "relaxed_in": "r²SCAN", "starting_structure": "a guess, made by putting other elements into another crystal's structure, and relaxing or resizing it with learned potentials"}, "values": {"filled_shells": {"Eu 5d": {"electrons_per_atom": 0.8, "centre_eV": -6.42, "lower_mark_eV": -8.5, "upper_mark_eV": -4.8}, "Eu 4f": {"electrons_per_atom": 6.9, "centre_eV": -0.08, "lower_mark_eV": -0.2, "upper_mark_eV": 0.0}, "Gd 5d": {"electrons_per_atom": 1.1, "centre_eV": -6.71, "lower_mark_eV": -8.6, "upper_mark_eV": -5.3}, "Gd 4f": {"electrons_per_atom": 7.1, "centre_eV": -6.58, "lower_mark_eV": -6.9, "upper_mark_eV": -6.0}, "Al 3p": {"electrons_per_atom": 0.7, "centre_eV": -7.48, "lower_mark_eV": -8.8, "upper_mark_eV": -5.9}, "O 2p": {"electrons_per_atom": 5.1, "centre_eV": -6.45, "lower_mark_eV": -8.6, "upper_mark_eV": -5.0}}, "shares_within_0.3_eV_of_the_valence_band_top_percent": {"Eu 4f": 98, "O 2p": 1}, "shares_within_0.3_eV_of_the_conduction_band_bottom_percent": {"Gd 4f": 96, "O 2p": 1, "Eu 4f": 1, "the rest": 2}, "shares_of_the_highest_filled_state_percent": {"Eu 4f": 97, "O 2p": 1, "Eu 5d": 1}, "shares_of_the_lowest_empty_state_percent": {"Eu 4f": 9, "Eu 5d": 8, "Gd 4f": 6, "O 2p": 5, "Gd 5d": 4, "Al 3p": 1, "the rest": 68}}, "ground_state": {"method": "r²SCAN", "program": "our DFT code", "energy_above_hull_meV_per_atom": 8, "magnetic_order": "ferrimagnetic"}, "run_times": {"this_property": ["Our DFT code, r²SCAN single point with density of states (24 atoms, 96 k-points, 539-point k-mesh for the density of states, spin-polarised): 68 min on 16 vCPUs (Intel Xeon).", "Our DFT code, r²SCAN single point with density of states (24 atoms, 288 k-points, 539-point k-mesh for the density of states, spin-polarised): 14 min on 32 vCPUs (Intel Xeon).", "Our DFT code, r²SCAN single point with density of states, with its SCF unconverged (24 atoms, 96 k-points, 539-point k-mesh for the density of states, spin-polarised): 23 min on 32 vCPUs (Intel Xeon).", "Our DFT code, r²SCAN single point with density of states, with its SCF unconverged (24 atoms, 288 k-points, 539-point k-mesh for the density of states, spin-polarised): 16 min on 16 vCPUs (Intel Xeon).", "Together these used 42 vCPU-hours."]}}